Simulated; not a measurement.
{"material": "P-3m1 NiTe₂(0001) on F-43m BeS(110)", "family": "metals on semiconductors and insulators", "design": {"substrate": "BeS", "film": "NiTe2", "fit": 1}, "method": "One abrupt interface between two stoichiometric slabs in vacuum, at 0 K, with the film strained to the substrate. Indices are on the axes of each space group's standard setting. Each crystal was relaxed beforehand in r²SCAN+rVV10 in VASP. The learned potential PET-MAD ranked its faces and endings, and with D3 chose the arrangement, and but for magnetic metals and some other magnets set the film's thinning and inner displacements and each slab's far face, which DFT holds as they are. r²SCAN+rVV10 in our DFT code (PAW, 480 eV, dipole correction) relaxed up to 6 Å on each side of the interface, and the same atoms of each slab alone, for up to three pairs of endings. The values are those of the pair with the highest work of separation less the cost of its two cuts, which is the potential's less what the bare slabs gain in DFT. Band edges are those of the unstrained bulk crystals in HSE06, plus any spin–orbit shift from r²SCAN in VASP, lined up by the atoms' potentials in each slab's middle, and followed to the interface along any field there.", "check_against_measurements": {"summary": "The barriers were compared with published measurements on 249 pairs, whatever face was measured and with a pair's two barriers related by its measured gap, and were 0.45 eV off for electrons and 0.53 for holes (root mean square), with the largest misses on wide gaps. Their differences between two substrates under one metal beat predicting none, though for electrons only narrowly without the gaps of over 5 eV, but those between two metals on one substrate didn't: they were 0.44 eV off against 0.38, though 70% of those measured at 0.2 eV or more had the right sign. The works were compared with those of 62 pairs, mostly from liquid drops on ceramics or glass and then raised by 28% (the median by which the solid metals' calculated surface energies exceed their liquids' measured surface tensions), and were 0.76 J/m² too high on average, most of all on nitrides, SiC and diamond, and their differences were worse than predicting none (1.04 against 0.54 J/m²). The dipole is unchecked. Where two metals' barriers were calculated to differ by 0.65 eV or more, the measured difference was typically a third of that, so a ranking of metals is the calculation's, and may not hold in real contacts. The 25 electron barriers that were calculated at 0.6 eV or less, with 1.5 eV or more for holes, were 0.5 eV too low on average. About a fifth of the library was added after this comparison: most of its magnets, ordered alloys and semimetals, every crystal of over 24 atoms, and those with Pr, Nd or a noble gas. Eleven electron barriers with those metals, seven of them Cr's, were then 0.77 eV off, or 0.43 without Cr on BN, which was 2.2 eV too low. Three more were stopped unfinished.", "properties": {"electron barrier": {"bar": "missed, with an error in a change of substrate of 0.63 eV, against a bar of 0.40 and 1.31 for predicting no change", "least_change_taken_as_resolved": "0.65 eV"}, "hole barrier": {"bar": "missed, with an error in a change of substrate of 0.80 eV, against a bar of 0.40 and 1.71 for predicting no change", "least_change_taken_as_resolved": "0.8 eV"}}, "failed": {"a barrier's change between two metals on one substrate": "an error of 0.44 eV, against a bar of 0.40 and 0.38 for predicting no change", "work of separation": "an error in a change of 1.04 J/m², against a bar of 0.45 and 0.54 for predicting no change"}}, "known_limit": "Against measurements of liquid metals on crystals with a gap, this method's works of separation did worse than predicting no change. They are those of ideal, clean faces, and can be many times the measured ones, above all on diamond, SiC and nitrides. Our DFT code often warns that a k-mesh, which is shifted off Γ, lacks the crystal's symmetry. For 107 bulk crystals with that warning, the HSE06 gaps were within 0.1 eV of VASP's. Its effect on the slabs is untested.", "warnings": ["Nothing tests how far the two crystals would react in time, or whether this interface could be grown. Other faces, endings or oxygen contents can give very different values."], "substrate": {"formula": "BeS", "space_group": "F-43m", "lattice_lengths_A": [4.865, 4.865, 4.865], "face": "(110)", "cells_in_the_ending": 1, "outer_planes_before_relaxing": "BeS, BeS at 1.7 Å", "on_the_relaxed_bare_face": "each element's outermost atom lies at a depth of 0.0 Å for S and 0.5 Å for Be", "hse06_gap_eV": 4.08, "r2scan_rvv10_gap_without_spin_orbit_coupling_eV": 3.53, "spin_orbit_coupling_included": false, "bare_ionisation_energy_eV": 7.18, "bare_electron_affinity_eV": 3.1}, "film": {"formula": "NiTe2", "space_group": "P-3m1", "lattice_lengths_A": [3.849, 3.849, 5.288], "face": "(0001)", "cells_in_the_ending": 1, "outer_planes_before_relaxing": "Te, Ni at 1.3 Å, Te at 2.6 Å", "on_the_relaxed_bare_face": "each element's outermost atom lies at a depth of 0.0 Å for Te and 1.3 Å for Ni", "note": "The lattice lengths are the unstrained crystal's, and the bare levels the strained film's.", "bare_work_function_eV": 4.7}, "fit": "5 cells of NiTe₂(0001) on 4 of BeS(110), with [1-100] along [1-10], in 66.9 Å² and 133 atoms; the film is strained by +3.2% and +1.1% in the plane and −2.9% along its normal", "values": {"electron_barrier_eV": 1.66, "hole_barrier_eV": 2.42, "work_of_separation_J_per_m2": 0.28, "shortest_distance_across_A": 3.46, "interface_dipole_eV": -0.05}, "standard_errors": {}, "definitions": {"electron_barrier_eV": "The substrate's conduction edge less the Fermi level.", "hole_barrier_eV": "The Fermi level less the substrate's valence edge.", "work_of_separation_J_per_m2": "The energy to part the interface into two relaxed slabs, with the film still strained.", "shortest_distance_across_A": "The shortest distance between an atom of the substrate and one of the film.", "interface_dipole_eV": "How far joining raises the film's levels against the substrate's, from where a common vacuum level puts them."}, "search": ["the learned potential PET-MAD, with D3's dispersion, relaxed 32 placings, and has a work of separation of 0.32 J/m² for this one", "BeS ends, before relaxing and in one cell of its face, in BeS, BeS at 1.7 Å", "NiTe₂ ends, before relaxing and in one cell of its face, in Te, Ni at 1.3 Å, Te at 2.6 Å"], "other_endings": [], "bonding": "shortest distance across 3.46 Å (Te–Be, the film's atom first); contacts within 1.17 times their covalent radii and 0.7 Å of both atoms' shortest: none", "structure": {"cell_A": [[-6.88, 0.0, 0.0], [-3.44, -9.729, 0.0], [0.0, 0.0, 48.0]], "symbols": "Be S Be S Be S Be S Be S Be S Be S Be S Be S Be S Be S Be S Be S Be S Be S Be S Be S Be S Be S Be S Be S Be S Be S Be S Be S Be S Be S Be S Be S Be S Be S Be S Be S Be S Be S Be S Be S Be S Be S Be S Be S Be S Be S Be S Te Ni Te Te Ni Te Te Ni Te Te Ni Te Te Ni Te Te Ni Te Te Ni Te Te Ni Te Te Ni Te Te Ni Te Te Ni Te Te Ni Te Te Ni Te Te Ni Te Te Ni Te", "substrate_atoms": 88, "positions_from_the_learned_potential_A": [[-6.88, -5.2, 7.87], [-5.16, -1.27, 7.38], [-5.16, -2.43, 9.13], [-6.88, -3.64, 9.19], [-6.88, -4.87, 10.92], [-5.16, -1.22, 10.89], [-5.16, -2.43, 12.61], [-6.88, -3.65, 12.61], [-6.88, -4.86, 14.33], [-5.16, -1.22, 14.33], [-5.16, -2.43, 16.05], [-6.88, -3.65, 16.05], [-6.88, -4.86, 17.77], [-5.16, -1.22, 17.77], [-5.16, -2.43, 19.49], [-6.88, -3.65, 19.49], [-6.88, -4.86, 21.17], [-5.16, -1.22, 21.21], [-5.16, -2.42, 22.95], [-6.88, -3.64, 22.91], [-6.88, -5.18, 24.23], [-5.17, -1.26, 24.7], [-3.44, -5.2, 7.87], [-1.72, -1.27, 7.38], [-1.72, -2.43, 9.13], [-3.44, -3.64, 9.19], [-3.44, -4.87, 10.92], [-1.72, -1.22, 10.89], [-1.72, -2.43, 12.61], [-3.44, -3.65, 12.61], [-3.44, -4.86, 14.33], [-1.72, -1.22, 14.33], [-1.72, -2.43, 16.05], [-3.44, -3.65, 16.05], [-3.44, -4.86, 17.77], [-1.72, -1.22, 17.77], [-1.72, -2.43, 19.49], [-3.44, -3.65, 19.49], [-3.44, -4.86, 21.18], [-1.72, -1.22, 21.21], [-1.72, -2.42, 22.95], [-3.44, -3.64, 22.92], [-3.44, -5.16, 24.26], [-1.72, -1.26, 24.7], [-3.44, -0.34, 7.87], [-5.16, -6.14, 7.38], [-5.16, -7.3, 9.13], [-6.88, -8.51, 9.19], [-3.44, -0.0, 10.92], [-5.16, -6.09, 10.89], [-5.16, -7.3, 12.61], [-6.88, -8.51, 12.61], [-3.44, 0.0, 14.33], [-5.16, -6.08, 14.33], [-5.16, -7.3, 16.05], [-6.88, -8.51, 16.05], [-3.44, 0.0, 17.77], [-5.16, -6.08, 17.77], [-5.16, -7.3, 19.49], [-6.88, -8.51, 19.49], [-6.88, -9.73, 21.18], [-5.16, -6.08, 21.21], [-5.16, -7.29, 22.95], [-6.88, -8.5, 22.92], [-3.44, -0.31, 24.24], [-5.16, -6.13, 24.7], [-6.88, -0.34, 7.87], [-8.6, -6.14, 7.38], [-8.6, -7.3, 9.13], [-3.44, -8.51, 9.19], [-6.88, -0.0, 10.92], [-8.6, -6.09, 10.89], [-8.6, -7.3, 12.61], [-3.44, -8.51, 12.61], [-6.88, 0.0, 14.33], [-8.6, -6.08, 14.33], [-8.6, -7.3, 16.05], [-3.44, -8.51, 16.05], [-6.88, 0.0, 17.77], [-8.6, -6.08, 17.77], [-8.6, -7.3, 19.49], [-3.44, -8.51, 19.49], [-3.44, -9.73, 21.18], [-8.6, -6.08, 21.22], [-8.6, -7.29, 22.96], [-3.44, -8.5, 22.91], [-6.88, -0.3, 24.24], [-8.6, -6.13, 24.72], [-5.83, -8.13, 40.62], [-4.67, -6.18, 39.34], [-6.95, -6.18, 38.1], [-5.76, -8.12, 35.43], [-4.61, -6.18, 34.17], [-6.9, -6.18, 32.9], [-5.71, -8.13, 30.23], [-4.56, -6.18, 28.98], [-6.84, -6.19, 27.77], [-5.83, -0.34, 40.62], [-8.11, -8.13, 39.34], [-3.51, -8.13, 38.1], [-5.76, -0.34, 35.43], [-8.05, -8.12, 34.17], [-3.46, -8.12, 32.9], [-5.73, -0.35, 30.23], [-8.01, -8.13, 29.01], [-3.4, -8.14, 27.69], [-5.83, -4.24, 40.62], [-4.67, -2.29, 39.34], [-6.95, -2.29, 38.1], [-5.76, -4.23, 35.43], [-4.61, -2.29, 34.17], [-6.9, -2.29, 32.9], [-5.72, -4.24, 30.23], [-4.56, -2.29, 28.98], [-6.84, -2.32, 27.73], [-2.39, -2.29, 40.62], [-1.23, -0.35, 39.34], [-3.51, -0.35, 38.1], [-2.33, -2.29, 35.43], [-1.17, -0.34, 34.17], [-3.46, -0.34, 32.9], [-2.28, -2.29, 30.24], [-1.12, -0.35, 28.98], [-3.4, -0.32, 27.75], [-2.39, -6.18, 40.62], [-8.11, -4.24, 39.34], [-3.51, -4.24, 38.1], [-2.33, -6.18, 35.43], [-8.05, -4.23, 34.17], [-3.46, -4.23, 32.9], [-2.29, -6.18, 30.24], [-8.01, -4.24, 29.0], [-3.4, -4.22, 27.69]], "relaxed_positions_A": [[-6.88, -5.2, 7.87], [-5.16, -1.27, 7.38], [-5.16, -2.43, 9.13], [-6.88, -3.64, 9.19], [-6.88, -4.87, 10.92], [-5.16, -1.22, 10.89], [-5.16, -2.43, 12.61], [-6.88, -3.65, 12.61], [-6.88, -4.86, 14.33], [-5.16, -1.22, 14.33], [-5.16, -2.43, 16.05], [-6.88, -3.65, 16.05], [-6.88, -4.86, 17.77], [-5.16, -1.22, 17.77], [-5.16, -2.43, 19.49], [-6.88, -3.65, 19.49], [-6.88, -4.87, 21.19], [-5.16, -1.23, 21.21], [-5.15, -2.43, 22.97], [-6.88, -3.64, 22.92], [-6.87, -5.17, 24.26], [-5.16, -1.26, 24.7], [-3.44, -5.2, 7.87], [-1.72, -1.27, 7.38], [-1.72, -2.43, 9.13], [-3.44, -3.64, 9.19], [-3.44, -4.87, 10.92], [-1.72, -1.22, 10.89], [-1.72, -2.43, 12.61], [-3.44, -3.65, 12.61], [-3.44, -4.86, 14.33], [-1.72, -1.22, 14.33], [-1.72, -2.43, 16.05], [-3.44, -3.65, 16.05], [-3.44, -4.86, 17.77], [-1.72, -1.22, 17.77], [-1.72, -2.43, 19.49], [-3.44, -3.65, 19.49], [-3.44, -4.87, 21.2], [-1.72, -1.22, 21.21], [-1.72, -2.43, 22.97], [-3.43, -3.64, 22.93], [-3.43, -5.12, 24.34], [-1.71, -1.26, 24.7], [-3.44, -0.34, 7.87], [-5.16, -6.14, 7.38], [-5.16, -7.3, 9.13], [-6.88, -8.51, 9.19], [-3.44, -0.0, 10.92], [-5.16, -6.09, 10.89], [-5.16, -7.3, 12.61], [-6.88, -8.51, 12.61], [-3.44, 0.0, 14.33], [-5.16, -6.08, 14.33], [-5.16, -7.3, 16.05], [-6.88, -8.51, 16.05], [-3.44, 0.0, 17.77], [-5.16, -6.08, 17.77], [-5.16, -7.3, 19.49], [-6.88, -8.51, 19.49], [-6.88, -9.73, 21.19], [-5.16, -6.09, 21.21], [-5.15, -7.29, 22.96], [-6.88, -8.51, 22.93], [-3.43, -0.29, 24.31], [-5.15, -6.13, 24.7], [-6.88, -0.34, 7.87], [-8.6, -6.14, 7.38], [-8.6, -7.3, 9.13], [-3.44, -8.51, 9.19], [-6.88, -0.0, 10.92], [-8.6, -6.09, 10.89], [-8.6, -7.3, 12.61], [-3.44, -8.51, 12.61], [-6.88, 0.0, 14.33], [-8.6, -6.08, 14.33], [-8.6, -7.3, 16.05], [-3.44, -8.51, 16.05], [-6.88, 0.0, 17.77], [-8.6, -6.08, 17.77], [-8.6, -7.3, 19.49], [-3.44, -8.51, 19.49], [-3.44, -9.74, 21.19], [-8.6, -6.09, 21.21], [-8.6, -7.29, 22.97], [-3.44, -8.5, 22.92], [-6.87, -0.28, 24.29], [-8.59, -6.13, 24.71], [-5.78, -8.1, 40.63], [-4.62, -6.16, 39.35], [-6.9, -6.16, 38.11], [-5.72, -8.1, 35.44], [-4.56, -6.15, 34.17], [-6.85, -6.15, 32.91], [-5.73, -8.13, 30.28], [-4.57, -6.19, 29.01], [-6.86, -6.18, 27.82], [-5.78, -0.32, 40.63], [-8.06, -8.1, 39.35], [-3.46, -8.1, 38.11], [-5.72, -0.31, 35.44], [-8.0, -8.1, 34.17], [-3.41, -8.1, 32.91], [-5.74, -0.36, 30.28], [-8.03, -8.13, 29.05], [-3.42, -8.15, 27.71], [-5.78, -4.21, 40.63], [-4.62, -2.27, 39.35], [-6.9, -2.27, 38.11], [-5.72, -4.21, 35.44], [-4.56, -2.26, 34.17], [-6.85, -2.26, 32.91], [-5.73, -4.24, 30.26], [-4.57, -2.29, 29.01], [-6.86, -2.32, 27.77], [-2.34, -2.26, 40.63], [-1.18, -0.32, 39.35], [-3.46, -0.32, 38.11], [-2.28, -2.26, 35.44], [-1.12, -0.31, 34.17], [-3.41, -0.32, 32.91], [-2.3, -2.3, 30.3], [-1.13, -0.35, 29.02], [-3.41, -0.3, 27.77], [-2.34, -6.16, 40.63], [-8.06, -4.21, 39.35], [-3.46, -4.21, 38.11], [-2.28, -6.15, 35.44], [-8.0, -4.21, 34.17], [-3.41, -4.21, 32.91], [-2.31, -6.19, 30.3], [-8.03, -4.24, 29.04], [-3.42, -4.22, 27.7]], "largest_force_eV_per_A": 0.016}, "run_times": ["structure search with the learned potential PET-MAD and D3 (133 atoms): 283 s on 16 vCPUs (AMD EPYC).", "r²SCAN+rVV10 potentials and edges of a bulk crystal in our DFT code (2 atoms): 4 s on 16 vCPUs (AMD EPYC).", "HSE06 band edges of a bulk crystal in our DFT code (2 atoms): 6 s on 16 vCPUs (AMD EPYC).", "r²SCAN+rVV10 relaxation of a slab in our DFT code, 3 runs (45 to 133 atoms): 51 to 577 s each on 16 vCPUs (AMD EPYC, Intel Xeon).", "r²SCAN+rVV10 single point of a slab in our DFT code, 3 runs (45 to 133 atoms): 46 to 506 s each on 16 vCPUs (AMD EPYC, Intel Xeon)."]}